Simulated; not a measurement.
{"formula": "Ba3Al4", "space_group": "Immm", "property": "plasma frequency and Fermi velocity", "method": {"name": "r²SCAN", "program": "Our DFT code and BoltzTraP2 26.3.1", "known_error": "In our tests on 28 metals, its plasma frequencies missed the measured ones by 13% in the median and were mostly too high, most of all in the magnets Fe and FeSn, at 1.7 and 2.6 times the measured."}, "notes": ["BoltzTraP2 interpolated the bands from 420 irreducible k-points. The sums over the Fermi surface are at 300 K, without spin–orbit coupling. The plasma frequency is Drude's, unscreened. All electrons are taken to have one mean free path λ, which isn't calculated. Correlations that make electrons heavier are left out.", "These are the figures of the magnetic order that is given, and can change much with that order."], "caution": "The crystal's structure or ground state is in some doubt; see the notes after the results.", "values": {"plasma_frequency_eV": 1.87, "rms_fermi_velocity_1e5_m_per_s": 2.55, "resistivity_times_mean_free_path_1e-16_ohm_m2": 38.6, "lowest_plasma_frequency_eV": 1.02, "highest_plasma_frequency_eV": 2.57, "resistivity_times_mean_free_path_along_best_axis_1e-16_ohm_m2": 21.4, "resistivity_times_mean_free_path_along_worst_axis_1e-16_ohm_m2": 127, "spin_polarisation_of_current_percent": -17}, "structure": {"cell": {"a": 4.612, "b": 5.226, "c": 20.702}, "sites": [["Ba", "2a", 0, 0, 0], ["Ba", "4j", 0.5, 0, 0.1828], ["Al", "4i", 0, 0, 0.4352], ["Al", "4j", 0.5, 0, 0.3719]], "relaxed_in": "r²SCAN", "starting_structure": "a guess, made by putting other elements into a known structure and scaling its cell"}, "ground_state": {"method": "r²SCAN", "program": "our DFT code", "energy_above_hull_meV_per_atom": 78, "magnetic_order": "ferromagnetic", "kind_of_order_is_decided_in_this_method": false}, "repeats": [{"of": "a sum over the Fermi surface", "report": ["Fermi surface at 300 K, on the structure that our DFT code relaxed, by BoltzTraP2 on VASP's bands in r²SCAN without spin–orbit coupling.", "The plasma frequency is 2.59 eV along a, 1.68 along b and 1.03 along c, with a root mean square of 1.88. The root-mean-square velocity is 2.58 × 10⁵ m/s.", "With one mean free path for all electrons, the resistivity times that path is 21.4 × 10⁻¹⁶ Ω m² along a, 43.9 along b and 126 along c, with a harmonic mean of 38.8.", "The mean plasma frequency is 1.20 eV for the majority spin and 1.44 eV for the minority spin, which add in squares. In this sum the two have 0.38 and 0.34 states per eV and atom, with root-mean-square velocities of 2.27 and 2.88 × 10⁵ m/s. With one relaxation time, the current's spin polarisation is 18%, in favour of the minority spin.", "Each run chooses its own uniform k-mesh, which here has 2,688 points, so part of any difference from another run may be the mesh's."], "run_times": {"this_calculation": ["BoltzTraP2, band interpolation and Boltzmann transport, 3 runs (7 atoms): from 3 s (11 bands, 62 irreducible k-points) to 4 s (13 bands, 420 irreducible k-points) on 4 vCPUs (Intel Xeon), summing to 10 s."]}}], "notes_on_the_results": {"notes": ["The plasma frequency is 2.57 eV along a, 1.69 along b and 1.02 along c, with a root mean square of 1.87.", "The resistivity times λ is 21.4 × 10⁻¹⁶ Ω m² along a, 43.0 along b and 127 along c, with a harmonic mean of 38.6.", "The mean plasma frequency is 1.21 eV for the majority spin and 1.43 eV for the minority spin, which add in squares. In these sums the two spins have 0.39 and 0.34 states per eV and atom, with root-mean-square velocities of 2.25 and 2.86 × 10⁵ m/s. With one relaxation time, the current's spin polarisation is 17%, in favour of the minority spin.", "The remaining notes are on the crystal's structure and ground state.", "The magnetic order is undecided, since no order with opposed spins was tried. DFT often gives a metal weak moments that the real one lacks, so this one's may not be real."]}, "run_times": {"this_property": ["Our DFT code, r²SCAN single point with band energies, 5 runs (7 atoms, 392 k-points, spin-polarised): from 11 s (bands at 62 k-points) to 25 s (bands at 420 k-points) on 16 vCPUs (AMD EPYC), summing to 86 s.", "BoltzTraP2, band interpolation and Boltzmann transport, 3 runs (7 atoms): from 3 s (12 bands, 62 irreducible k-points) to 4 s (13 bands, 420 irreducible k-points) on 4 vCPUs (Intel Xeon), summing to 10 s.", "Together these used 24 vCPU-minutes."]}}